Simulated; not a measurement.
{"formula": "PbTh(PO4)2", "space_group": "P-1", "property": "Bader charges", "method": {"name": "r²SCAN, with Bader's analysis of the density", "program": "our DFT code", "known_error": "In our tests on over 100 crystals, our DFT code's and VASP's mean charges of an element differed by 0.01 e in the median, and by about 0.3 e at most, in perchlorates, where our DFT code's match a calculation with all the electrons."}, "notes": ["A Bader charge is not an oxidation state: in a salt it's usually smaller, and in an alloy it also counts how the atoms share the space.", "Our own script averages the atoms' charges, and gives any maximum of the density on a bond between two like atoms of a non-metal or metalloid to those atoms.", "The values leave out spin–orbit coupling.", "The remaining notes are on the crystal's structure and ground state.", "The gap in r²SCAN is typically 20 to 30% too narrow, by our tests.", "With spin–orbit coupling a gap in r²SCAN is usually too narrow, so it needn't be nearer the real one than the gap without."], "structure": {"cell": {"a": 6.528, "b": 6.783, "c": 7.109, "alpha": 88.03, "beta": 89.78, "gamma": 77.41}, "sites": [["Pb", "2i", 0.082, 0.2094, 0.159], ["Th", "2i", 0.3803, 0.2709, 0.673], ["P", "2i", 0.1174, 0.6936, 0.3451], ["P", "2i", 0.4052, 0.7969, 0.8253], ["O", "2i", 0.009, 0.3849, 0.8082], ["O", "2i", 0.0543, 0.2233, 0.5113], ["O", "2i", 0.2207, 0.9786, 0.8545], ["O", "2i", 0.2386, 0.8506, 0.2704], ["O", "2i", 0.2965, 0.5253, 0.4252], ["O", "2i", 0.3211, 0.6076, 0.7936], ["O", "2i", 0.441, 0.2392, 0.0079], ["O", "2i", 0.4824, 0.133, 0.351]], "relaxed_in": "r²SCAN", "starting_structure": "a guess, made by putting other elements into another crystal's structure, and relaxing or resizing it with learned potentials"}, "values": {"mean_charges_e": {"Pb": 1.56, "Th": 2.96, "P": 3.87, "O": -1.53}, "mean_basin_volumes_Å3": {"Pb": 19.4, "Th": 17.0, "P": 2.8, "O": 13.9}}, "ground_state": {"method": "r²SCAN", "program": "our DFT code", "energy_above_hull_meV_per_atom": 0, "magnetic_order": "none"}, "run_times": {"this_property": ["Our DFT code, r²SCAN single point with Bader charges (24 atoms, 144 k-points): 24 s on 16 vCPUs (Intel Xeon)."]}}